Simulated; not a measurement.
{"material": "Pbcn W₂C(010) on F-43m GaP(110)", "family": "metals on semiconductors and insulators", "design": {"substrate": "GaP", "film": "W2C", "fit": 1}, "method": "One abrupt interface between two stoichiometric slabs in vacuum, at 0 K, with the film strained to the substrate. Indices are on the axes of each space group's standard setting. Each crystal was relaxed beforehand in r²SCAN+rVV10 in VASP. The learned potential PET-MAD ranked its faces and endings, and with D3 chose the arrangement, and but for magnetic metals and some other magnets set the film's thinning and inner displacements and each slab's far face, which DFT holds as they are. r²SCAN+rVV10 in our DFT code (PAW, 480 eV, dipole correction) relaxed up to 6 Å on each side of the interface, and the same atoms of each slab alone, for up to three pairs of endings. The values are those of the pair with the highest work of separation less the cost of its two cuts, which is the potential's less what the bare slabs gain in DFT. Band edges are those of the unstrained bulk crystals in HSE06, plus any spin–orbit shift from r²SCAN in VASP, lined up by the atoms' potentials in each slab's middle, and followed to the interface along any field there.", "check_against_measurements": {"summary": "The barriers were compared with published measurements on 249 pairs, whatever face was measured and with a pair's two barriers related by its measured gap, and were 0.45 eV off for electrons and 0.53 for holes (root mean square), with the largest misses on wide gaps. Their differences between two substrates under one metal beat predicting none, though for electrons only narrowly without the gaps of over 5 eV, but those between two metals on one substrate didn't: they were 0.44 eV off against 0.38, though 70% of those measured at 0.2 eV or more had the right sign. The works were compared with those of 62 pairs, mostly from liquid drops on ceramics or glass and then raised by 28% (the median by which the solid metals' calculated surface energies exceed their liquids' measured surface tensions), and were 0.76 J/m² too high on average, most of all on nitrides, SiC and diamond, and their differences were worse than predicting none (1.04 against 0.54 J/m²). The dipole is unchecked. Where two metals' barriers were calculated to differ by 0.65 eV or more, the measured difference was typically a third of that, so a ranking of metals is the calculation's, and may not hold in real contacts. The 25 electron barriers that were calculated at 0.6 eV or less, with 1.5 eV or more for holes, were 0.5 eV too low on average. About a fifth of the library was added after this comparison: most of its magnets, ordered alloys and semimetals, every crystal of over 24 atoms, and those with Pr, Nd or a noble gas. Eleven electron barriers with those metals, seven of them Cr's, were then 0.77 eV off, or 0.43 without Cr on BN, which was 2.2 eV too low. Three more were stopped unfinished.", "properties": {"electron barrier": {"bar": "missed, with an error in a change of substrate of 0.63 eV, against a bar of 0.40 and 1.31 for predicting no change", "least_change_taken_as_resolved": "0.65 eV"}, "hole barrier": {"bar": "missed, with an error in a change of substrate of 0.80 eV, against a bar of 0.40 and 1.71 for predicting no change", "least_change_taken_as_resolved": "0.8 eV"}}, "failed": {"a barrier's change between two metals on one substrate": "an error of 0.44 eV, against a bar of 0.40 and 0.38 for predicting no change", "work of separation": "an error in a change of 1.04 J/m², against a bar of 0.45 and 0.54 for predicting no change"}}, "known_limit": "Against measurements of liquid metals on crystals with a gap, this method's works of separation did worse than predicting no change. They are those of ideal, clean faces, and can be many times the measured ones, above all on diamond, SiC and nitrides. Our DFT code often warns that a k-mesh, which is shifted off Γ, lacks the crystal's symmetry. For 107 bulk crystals with that warning, the HSE06 gaps were within 0.1 eV of VASP's. Its effect on the slabs is untested.", "warnings": ["Nothing tests how far the two crystals would react in time, or whether this interface could be grown. Other faces, endings or oxygen contents can give very different values."], "caution": "Some of these results are doubtful; see the notes after them.", "substrate": {"formula": "GaP", "space_group": "F-43m", "lattice_lengths_A": [5.434, 5.434, 5.434], "face": "(110)", "cells_in_the_ending": 1, "outer_planes_before_relaxing": "GaP, GaP at 1.9 Å", "on_the_relaxed_bare_face": "each element's outermost atom lies at a depth of 0.0 Å for P and 0.6 Å for Ga", "hse06_gap_eV": 2.21, "r2scan_rvv10_gap_without_spin_orbit_coupling_eV": 1.79, "spin_orbit_coupling_included": true, "bare_ionisation_energy_eV": 5.75, "bare_electron_affinity_eV": 3.53}, "film": {"formula": "W2C", "space_group": "Pbcn", "lattice_lengths_A": [4.705, 6.063, 5.194], "face": "(010)", "cells_in_the_ending": 1, "outer_planes_before_relaxing": "W₂C, W₂C at 1.6 Å", "on_the_relaxed_bare_face": "each element's outermost atom lies at a depth of 0.0 Å for C and 0.3 Å for W", "note": "The lattice lengths are the unstrained crystal's, and the bare levels the strained film's.", "bare_work_function_eV": 4.64}, "fit": "4 cells of W₂C(010) on 5 of GaP(110), with [001] along [001], in 104.4 Å² and 196 atoms; the film is strained by +4.6% and +2.1% in the plane and −3.2% along its normal", "values": {"electron_barrier_eV": 1.33, "hole_barrier_eV": 0.88, "work_of_separation_J_per_m2": 2.82, "shortest_distance_across_A": 1.98, "interface_dipole_eV": -0.23}, "standard_errors": {"work_of_separation_J_per_m2": 0.11, "electron_barrier_eV": 0.08, "hole_barrier_eV": 0.08, "interface_dipole_eV": 0.06, "shortest_distance_across_A": 0.01}, "definitions": {"electron_barrier_eV": "The substrate's conduction edge less the Fermi level.", "hole_barrier_eV": "The Fermi level less the substrate's valence edge.", "work_of_separation_J_per_m2": "The energy to part the interface into two relaxed slabs, with the film still strained.", "shortest_distance_across_A": "The shortest distance between an atom of the substrate and one of the film.", "interface_dipole_eV": "How far joining raises the film's levels against the substrate's, from where a common vacuum level puts them.", "standard_errors": "Rough allowances for tied endings, a field in a slab, charge in r²SCAN's bands or a semimetal's gap on the k-mesh. They aren't statistical, and leave out the method's own error."}, "search": ["the learned potential PET-MAD, with D3's dispersion, relaxed 32 placings of 2 pairs of endings, and has a work of separation of 2.70 J/m² for this one", "GaP ends, before relaxing and in one cell of its face, in GaP, GaP at 1.9 Å", "W₂C ends, before relaxing and in one cell of its face, in W₂C, W₂C at 1.6 Å"], "other_endings": ["in the same DFT with W₂C ending in W₂C, W₂C at 1.5 Å, which ranks 0.13 J/m² behind: electron barrier 1.16 eV, hole barrier 1.05 eV, dipole −0.35 eV and work of separation 2.61 J/m², with a bare work function of 4.35 eV for W₂C and C–Ga nearest across (its joined cell's furthest atom, of P, moved 1.41 Å; less sure, for a rearranged joined cell and the start of a reaction or of mixing)", "another pair of endings ties with the first, in this ranking or in the potential's alone, so its values could have come first"], "bonding": "shortest distance across 1.98 Å (C–Ga, the film's atom first); contacts within 1.17 times their covalent radii and 0.7 Å of both atoms' shortest: C–Ga 2.9 per nm² at 1.98–2.27 Å, W–P 9.6 per nm² at 2.39–2.64 Å, W–Ga 6.7 per nm² at 2.59–3.29 Å", "structure": {"cell_A": [[0.0, 5.434, 0.0], [-19.214, 0.0, 0.0], [0.0, 0.0, 43.2]], "symbols": "Ga P Ga P Ga P Ga P Ga P Ga P Ga P Ga P Ga P Ga P Ga P Ga P Ga P Ga P Ga P Ga P Ga P Ga P Ga P Ga P Ga P Ga P Ga P Ga P Ga P Ga P Ga P Ga P Ga P Ga P Ga P Ga P Ga P Ga P Ga P Ga P Ga P Ga P Ga P Ga P Ga P Ga P Ga P Ga P Ga P Ga P Ga P Ga P Ga P Ga P C W W W W C C W W W W C C W W W W C C W W W W C C W W W W C C W W W W C C W W W W C C W W W W C C W W W W C C W W W W C C W W W W C C W W W W C C W W W W C C W W W W C C W W W W C C W W W W C", "substrate_atoms": 100, "positions_from_the_learned_potential_A": [[-13.46, 2.34, 7.37], [-15.38, 1.2, 6.77], [-15.37, 0.0, 8.81], [-13.45, 4.08, 8.9], [-13.45, 2.7, 10.83], [-15.37, 1.34, 10.79], [-15.37, 0.0, 12.73], [-13.45, 4.08, 12.73], [-13.45, 2.72, 14.65], [-15.37, 1.36, 14.65], [-15.37, 0.0, 16.57], [-13.45, 4.08, 16.57], [-13.45, 2.72, 18.49], [-15.37, 1.36, 18.49], [-15.36, 0.01, 20.41], [-13.46, 4.05, 20.41], [-13.29, 2.56, 22.19], [-15.32, 1.38, 22.34], [-15.34, 5.42, 24.23], [-12.62, 3.48, 24.31], [-9.61, 2.34, 7.37], [-11.53, 1.2, 6.77], [-11.53, 0.0, 8.81], [-9.61, 4.08, 8.9], [-9.61, 2.7, 10.83], [-11.53, 1.34, 10.79], [-11.53, 0.0, 12.73], [-9.61, 4.08, 12.73], [-9.61, 2.72, 14.65], [-11.53, 1.36, 14.65], [-11.53, 0.0, 16.57], [-9.61, 4.08, 16.57], [-9.61, 2.72, 18.49], [-11.53, 1.36, 18.49], [-11.5, 5.32, 20.32], [-9.58, 4.02, 20.4], [-9.64, 2.56, 22.23], [-11.49, 1.13, 22.25], [-11.78, 0.44, 24.62], [-10.24, 3.7, 24.19], [-5.77, 2.34, 7.37], [-7.69, 1.2, 6.77], [-7.69, 0.0, 8.81], [-5.77, 4.08, 8.9], [-5.76, 2.7, 10.83], [-7.69, 1.34, 10.79], [-7.69, 0.0, 12.73], [-5.76, 4.08, 12.73], [-5.76, 2.72, 14.65], [-7.69, 1.36, 14.65], [-7.69, 0.0, 16.57], [-5.76, 4.08, 16.57], [-5.76, 2.72, 18.49], [-7.69, 1.36, 18.49], [-7.69, 0.01, 20.44], [-5.77, 4.11, 20.38], [-5.8, 2.73, 22.25], [-7.67, 1.32, 22.4], [-7.28, 0.33, 24.6], [-5.87, 3.85, 24.27], [-1.93, 2.34, 7.37], [-3.85, 1.2, 6.77], [-3.84, 0.0, 8.81], [-1.92, 4.08, 8.9], [-1.92, 2.7, 10.83], [-3.84, 1.34, 10.79], [-3.84, 0.0, 12.73], [-1.92, 4.08, 12.73], [-1.92, 2.72, 14.65], [-3.84, 1.36, 14.65], [-3.84, 0.0, 16.57], [-1.92, 4.08, 16.57], [-1.92, 2.72, 18.49], [-3.84, 1.36, 18.49], [-3.86, 0.04, 20.45], [-1.94, 4.16, 20.36], [-2.04, 2.9, 22.28], [-3.86, 1.44, 22.39], [-3.45, 1.18, 24.78], [-2.15, 4.09, 24.36], [-17.3, 2.34, 7.37], [-0.01, 1.2, 6.77], [-0.0, 0.0, 8.81], [-17.29, 4.08, 8.9], [-17.29, 2.7, 10.83], [-0.0, 1.34, 10.79], [0.0, 0.0, 12.73], [-17.29, 4.08, 12.73], [-17.29, 2.72, 14.65], [0.0, 1.36, 14.65], [0.0, 0.0, 16.57], [-17.29, 4.08, 16.57], [-17.29, 2.72, 18.49], [0.0, 1.36, 18.49], [-0.01, 0.04, 20.42], [-17.29, 4.1, 20.41], [-17.27, 2.74, 22.32], [-0.06, 1.52, 22.26], [-0.83, 0.59, 24.2], [-17.11, 3.9, 24.33], [-10.06, 3.51, 36.43], [-9.12, 1.76, 36.15], [-11.01, 5.25, 36.15], [-8.83, 4.45, 34.9], [-11.3, 2.56, 34.9], [-7.66, 0.79, 34.92], [-7.66, 3.51, 33.4], [-11.24, 5.31, 33.41], [-8.89, 1.72, 33.42], [-11.29, 2.58, 31.94], [-8.83, 4.45, 31.94], [-10.06, 0.8, 31.92], [-10.05, 3.51, 30.49], [-8.83, 1.72, 30.46], [-11.28, 5.29, 30.47], [-8.87, 4.42, 28.99], [-11.22, 2.58, 29.01], [-7.67, 0.79, 28.98], [-7.68, 3.5, 27.42], [-11.29, 5.29, 27.57], [-8.88, 1.73, 27.5], [-11.23, 2.53, 26.14], [-9.08, 4.51, 26.14], [-10.1, 0.83, 26.0], [-14.87, 3.51, 36.43], [-13.92, 1.76, 36.15], [-15.82, 5.25, 36.15], [-13.63, 4.45, 34.9], [-16.1, 2.56, 34.9], [-12.47, 0.79, 34.92], [-12.47, 3.51, 33.4], [-16.04, 5.31, 33.41], [-13.69, 1.72, 33.42], [-16.1, 2.58, 31.94], [-13.64, 4.45, 31.94], [-14.87, 0.8, 31.92], [-14.87, 3.51, 30.5], [-13.64, 1.73, 30.48], [-16.09, 5.3, 30.49], [-13.71, 4.47, 29.03], [-16.03, 2.6, 28.99], [-12.47, 0.81, 29.02], [-12.48, 3.51, 27.58], [-16.02, 5.32, 27.59], [-13.68, 1.75, 27.55], [-15.91, 2.63, 26.14], [-13.7, 4.54, 26.15], [-14.88, 0.87, 26.0], [-0.46, 3.51, 36.43], [-18.73, 1.76, 36.15], [-1.41, 5.25, 36.15], [-18.44, 4.45, 34.9], [-1.69, 2.56, 34.9], [-17.27, 0.79, 34.92], [-17.27, 3.51, 33.4], [-1.63, 5.31, 33.41], [-18.5, 1.72, 33.42], [-1.69, 2.58, 31.94], [-18.44, 4.45, 31.94], [-0.46, 0.8, 31.92], [-0.45, 3.51, 30.5], [-18.44, 1.73, 30.48], [-1.69, 5.29, 30.48], [-18.49, 4.44, 28.99], [-1.63, 2.57, 29.02], [-17.25, 0.8, 29.02], [-17.26, 3.54, 27.5], [-1.64, 5.26, 27.64], [-18.45, 1.73, 27.58], [-1.5, 2.53, 26.17], [-18.66, 4.35, 26.14], [-0.37, 0.76, 26.12], [-5.26, 3.51, 36.43], [-4.32, 1.76, 36.15], [-6.21, 5.25, 36.15], [-4.03, 4.45, 34.9], [-6.49, 2.56, 34.9], [-2.86, 0.79, 34.92], [-2.86, 3.51, 33.4], [-6.44, 5.31, 33.41], [-4.09, 1.72, 33.42], [-6.49, 2.58, 31.94], [-4.03, 4.45, 31.94], [-5.26, 0.8, 31.92], [-5.26, 3.51, 30.48], [-4.05, 1.72, 30.45], [-6.49, 5.29, 30.47], [-4.12, 4.42, 28.95], [-6.46, 2.59, 29.0], [-2.88, 0.78, 29.02], [-2.85, 3.48, 27.51], [-6.43, 5.23, 27.6], [-4.04, 1.67, 27.51], [-6.29, 2.42, 26.16], [-4.16, 4.3, 26.03], [-5.27, 0.67, 25.96]], "relaxed_positions_A": [[-13.46, 2.34, 7.37], [-15.38, 1.2, 6.77], [-15.37, 0.0, 8.81], [-13.45, 4.08, 8.9], [-13.45, 2.7, 10.83], [-15.37, 1.34, 10.79], [-15.37, 0.0, 12.73], [-13.45, 4.08, 12.73], [-13.45, 2.72, 14.65], [-15.37, 1.36, 14.65], [-15.37, 0.0, 16.57], [-13.45, 4.08, 16.57], [-13.45, 2.72, 18.49], [-15.37, 1.36, 18.49], [-15.37, 0.02, 20.43], [-13.47, 4.06, 20.41], [-13.31, 2.64, 22.25], [-15.33, 1.42, 22.33], [-15.97, 5.99, 24.42], [-12.56, 3.58, 24.36], [-9.61, 2.34, 7.37], [-11.53, 1.2, 6.77], [-11.53, 0.0, 8.81], [-9.61, 4.08, 8.9], [-9.61, 2.7, 10.83], [-11.53, 1.34, 10.79], [-11.53, 0.0, 12.73], [-9.61, 4.08, 12.73], [-9.61, 2.72, 14.65], [-11.53, 1.36, 14.65], [-11.53, 0.0, 16.57], [-9.61, 4.08, 16.57], [-9.61, 2.72, 18.49], [-11.53, 1.36, 18.49], [-11.51, 5.32, 20.31], [-9.58, 4.03, 20.41], [-9.65, 2.57, 22.24], [-11.51, 1.18, 22.2], [-11.69, 0.48, 24.47], [-10.15, 3.64, 24.28], [-5.77, 2.34, 7.37], [-7.69, 1.2, 6.77], [-7.69, 0.0, 8.81], [-5.77, 4.08, 8.9], [-5.76, 2.7, 10.83], [-7.69, 1.34, 10.79], [-7.69, 0.0, 12.73], [-5.76, 4.08, 12.73], [-5.76, 2.72, 14.65], [-7.69, 1.36, 14.65], [-7.69, 0.0, 16.57], [-5.76, 4.08, 16.57], [-5.76, 2.72, 18.49], [-7.69, 1.36, 18.49], [-7.68, -0.0, 20.43], [-5.77, 4.07, 20.42], [-5.79, 2.69, 22.32], [-7.69, 1.3, 22.38], [-7.37, 0.28, 24.55], [-5.88, 3.79, 24.36], [-1.93, 2.34, 7.37], [-3.85, 1.2, 6.77], [-3.84, 0.0, 8.81], [-1.92, 4.08, 8.9], [-1.92, 2.7, 10.83], [-3.84, 1.34, 10.79], [-3.84, 0.0, 12.73], [-1.92, 4.08, 12.73], [-1.92, 2.72, 14.65], [-3.84, 1.36, 14.65], [-3.84, 0.0, 16.57], [-1.92, 4.08, 16.57], [-1.92, 2.72, 18.49], [-3.84, 1.36, 18.49], [-3.86, 0.02, 20.46], [-1.93, 4.14, 20.38], [-2.05, 2.83, 22.3], [-3.86, 1.36, 22.43], [-3.36, 0.99, 24.77], [-2.16, 3.99, 24.39], [-17.3, 2.34, 7.37], [-0.01, 1.2, 6.77], [-0.0, 0.0, 8.81], [-17.29, 4.08, 8.9], [-17.29, 2.7, 10.83], [-0.0, 1.34, 10.79], [0.0, 0.0, 12.73], [-17.29, 4.08, 12.73], [-17.29, 2.72, 14.65], [0.0, 1.36, 14.65], [0.0, 0.0, 16.57], [-17.29, 4.08, 16.57], [-17.29, 2.72, 18.49], [0.0, 1.36, 18.49], [-0.01, 0.05, 20.44], [-17.31, 4.12, 20.42], [-17.25, 2.8, 22.34], [-0.03, 1.51, 22.32], [-0.71, 0.43, 24.23], [-16.97, 3.87, 24.43], [-10.05, 3.39, 36.56], [-9.1, 1.65, 36.28], [-11.0, 5.14, 36.27], [-8.81, 4.34, 35.03], [-11.28, 2.45, 35.02], [-7.65, 0.68, 35.05], [-7.65, 3.4, 33.53], [-11.22, 5.19, 33.54], [-8.87, 1.6, 33.54], [-11.28, 2.46, 32.06], [-8.82, 4.33, 32.06], [-10.05, 0.68, 32.04], [-10.04, 3.39, 30.61], [-8.82, 1.62, 30.57], [-11.26, 5.18, 30.58], [-8.84, 4.33, 29.11], [-11.21, 2.45, 29.08], [-7.64, 0.68, 29.09], [-7.65, 3.41, 27.51], [-11.25, 5.16, 27.68], [-8.85, 1.64, 27.65], [-11.22, 2.39, 26.16], [-9.03, 4.47, 26.21], [-10.06, 0.73, 26.11], [-14.85, 3.39, 36.56], [-13.9, 1.65, 36.28], [-15.8, 5.14, 36.27], [-13.62, 4.34, 35.03], [-16.08, 2.45, 35.02], [-12.45, 0.68, 35.05], [-12.45, 3.4, 33.53], [-16.02, 5.19, 33.54], [-13.68, 1.6, 33.54], [-16.08, 2.46, 32.06], [-13.62, 4.33, 32.06], [-14.85, 0.68, 32.04], [-14.86, 3.4, 30.62], [-13.64, 1.62, 30.6], [-16.07, 5.19, 30.59], [-13.69, 4.33, 29.1], [-16.03, 2.46, 29.1], [-12.45, 0.68, 29.13], [-12.45, 3.38, 27.62], [-16.03, 5.2, 27.7], [-13.65, 1.61, 27.67], [-15.9, 2.5, 26.22], [-13.79, 4.35, 26.26], [-14.83, 0.69, 26.11], [-0.44, 3.39, 36.56], [-18.71, 1.65, 36.28], [-1.39, 5.14, 36.27], [-18.42, 4.34, 35.03], [-1.67, 2.45, 35.02], [-17.25, 0.68, 35.05], [-17.25, 3.4, 33.53], [-1.61, 5.19, 33.54], [-18.48, 1.6, 33.54], [-1.67, 2.46, 32.06], [-18.42, 4.33, 32.06], [-0.44, 0.68, 32.04], [-0.44, 3.39, 30.61], [-18.44, 1.62, 30.59], [-1.65, 5.18, 30.59], [-18.48, 4.34, 29.1], [-1.6, 2.44, 29.09], [-17.27, 0.69, 29.13], [-17.23, 3.41, 27.6], [-1.63, 5.16, 27.68], [-18.46, 1.64, 27.66], [-1.53, 2.43, 26.19], [-18.6, 4.29, 26.24], [-0.36, 0.69, 26.16], [-5.24, 3.39, 36.56], [-4.3, 1.65, 36.28], [-6.19, 5.14, 36.27], [-4.01, 4.34, 35.03], [-6.48, 2.45, 35.02], [-2.84, 0.68, 35.05], [-2.84, 3.4, 33.53], [-6.42, 5.19, 33.54], [-4.07, 1.6, 33.54], [-6.47, 2.46, 32.06], [-4.01, 4.33, 32.06], [-5.24, 0.68, 32.04], [-5.24, 3.4, 30.6], [-4.04, 1.61, 30.57], [-6.45, 5.18, 30.57], [-4.1, 4.35, 29.05], [-6.44, 2.47, 29.09], [-2.85, 0.67, 29.11], [-2.84, 3.4, 27.59], [-6.42, 5.15, 27.64], [-4.02, 1.61, 27.62], [-6.27, 2.3, 26.23], [-4.13, 4.27, 26.12], [-5.21, 0.62, 26.01]], "largest_force_eV_per_A": 0.068}, "notes_on_the_results": {"warnings": ["The joined cell has rearranged, moving an atom of Ga in GaP by 1.2 Å, and another search could end elsewhere."]}, "run_times": ["structure search with the learned potential PET-MAD and D3 (196 atoms): 259 s on 16 vCPUs (AMD EPYC).", "r²SCAN+rVV10 potentials and edges of a bulk crystal in our DFT code (2 atoms): 3 s on 16 vCPUs (AMD EPYC).", "HSE06 band edges of a bulk crystal in our DFT code (2 atoms): 8 s on 16 vCPUs (Intel Xeon).", "r²SCAN+rVV10 relaxation of a slab in our DFT code, 8 runs (96 to 196 atoms): 76 to 4,346 s each on 16 vCPUs (AMD EPYC, Intel Xeon).", "r²SCAN+rVV10 single point of a slab in our DFT code, 2 runs (196 atoms): 274 to 289 s each on 60 vCPUs (AMD EPYC, Intel Xeon).", "r²SCAN+rVV10 single point of a slab in our DFT code, 3 runs (96 to 100 atoms): 87 to 213 s each on 16 vCPUs (Intel Xeon)."]}